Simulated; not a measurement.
{"material": "amorphous Ge₃₂Sb₂₀S₄₈", "family": "chalcogenide glasses", "design": {"Ge": 32, "As": 0, "Sb": 20, "Si": 0, "Ga": 0, "chalcogens": {"S": 100}}, "nominal_atomic_percent": {"Ge": 32, "Sb": 20, "S": 48.0}, "method": "One small cell of this glass, which a learned potential quenched from the melt. r²SCAN-D3 in the DFT code relaxed the atoms without spin, in a cell whose volume the potential had set, and HSE06 was run on the result. A gap lies between a cell's highest filled and lowest empty levels at Γ. The gap without tail states leaves about four orbitals per hundred atoms out of each band. The formation energy is from the elements' crystals, with no correction. The quench is many orders of magnitude faster than any real melt's, and the glass has no hydrogen or pores, so a deposited film may be denser or lighter. This composition may crystallise or unmix when it is really melted. In tests r²SCAN-D3 lowered the potential's resting cells by 20 to 75 meV/atom, so the potential's structures are approximate.", "check_against_measurements": "None of these values has been checked against measurements.", "atoms_in_the_cell": {"Ge": 26, "S": 39, "Sb": 16}, "shows_crystalline_order": false, "formation_energy_ev_per_atom": -0.154, "r2scan_gap_ev": 0.374, "r2scan_gap_without_tail_states_ev": 1.43, "hse06_gap_ev": 0.509, "hse06_gap_without_tail_states_ev": 1.824, "relaxation": {"converged": true, "steps": 25, "energy_change_ev": -2.523, "largest_force_left_ev_per_angstrom": 0.055}, "structure_from_the_learned_potential": {"cubic_cell_side_angstrom": 12.943, "positions_angstrom": {"Ge": [[12.558, 10.927, 1.167], [7.95, 3.262, 5.389], [11.011, 2.984, 3.862], [3.19, 6.998, 7.766], [6.086, 10.189, 10.945], [7.904, 5.061, 2.062], [11.892, 0.407, 1.357], [1.444, 4.513, 9.529], [4.811, 0.891, 5.181], [8.476, 9.859, 7.677], [8.29, 0.512, 12.105], [8.599, 9.322, 10.192], [2.367, 3.288, 6.504], [11.699, 5.5, 8.357], [4.824, 0.878, 10.302], [12.871, 5.74, 2.591], [0.465, 9.582, 3.121], [7.982, 7.211, 11.526], [9.422, 4.821, 9.132], [10.222, 1.813, 0.088], [12.48, 9.519, 6.828], [8.221, 2.529, 8.758], [0.141, 10.327, 10.818], [9.636, 11.195, 11.58], [10.024, 3.755, 1.701], [0.566, 2.041, 11.647]], "S": [[6.893, 11.2, 1.475], [10.106, 3.42, 5.984], [8.006, 6.177, 8.022], [5.337, 11.729, 9.455], [1.759, 0.643, 10.342], [5.693, 10.108, 4.855], [7.324, 5.116, 4.292], [3.281, 1.143, 7.159], [6.621, 2.882, 7.148], [0.376, 6.496, 9.653], [6.237, 4.038, 0.956], [0.029, 10.782, 4.992], [4.757, 8.477, 10.213], [3.42, 12.707, 3.707], [2.704, 9.253, 3.103], [4.429, 0.154, 12.671], [0.867, 1.48, 0.831], [12.031, 7.727, 3.226], [11.549, 11.972, 10.643], [7.122, 2.051, 10.749], [0.034, 4.15, 4.233], [5.489, 7.696, 1.33], [8.901, 0.382, 8.462], [11.67, 5.092, 0.86], [2.099, 5.656, 2.09], [11.779, 0.865, 3.601], [1.874, 6.733, 5.829], [11.374, 2.509, 11.176], [3.38, 4.498, 8.399], [10.66, 8.35, 9.62], [12.846, 3.494, 8.254], [9.296, 5.378, 11.322], [4.078, 3.935, 4.821], [7.892, 1.638, 3.823], [10.594, 10.791, 7.329], [1.341, 10.78, 12.673], [1.809, 3.901, 11.621], [5.218, 6.903, 6.636], [10.598, 9.901, 0.393]], "Sb": [[8.695, 7.613, 6.149], [3.969, 6.588, 4.568], [2.391, 3.36, 3.011], [5.737, 6.252, 10.461], [11.52, 7.048, 6.13], [11.88, 8.073, 11.695], [4.793, 10.625, 0.369], [8.819, 12.392, 4.502], [6.463, 0.647, 1.144], [4.604, 5.714, 0.157], [1.598, 10.249, 8.524], [10.548, 0.347, 6.674], [7.942, 7.642, 1.249], [3.278, 10.668, 5.062], [6.724, 11.7, 6.4], [1.055, 0.158, 8.044]]}}, "structure_relaxed_by_dft": {"cubic_cell_side_angstrom": 12.943, "positions_angstrom": {"Ge": [[12.414, 10.97, 1.11], [8.189, 3.1, 5.187], [11.324, 3.009, 3.782], [2.942, 7.392, 8.027], [5.697, 9.872, 10.943], [8.234, 4.974, 2.027], [12.056, 0.503, 1.336], [1.497, 4.406, 9.486], [4.448, 1.143, 4.968], [8.184, 9.998, 7.8], [8.389, 0.574, 12.127], [8.096, 9.312, 10.328], [2.407, 3.638, 6.466], [11.431, 6.28, 8.637], [4.641, 0.555, 10.174], [0.121, 5.794, 2.61], [0.151, 9.609, 3.097], [7.932, 7.12, 11.65], [9.458, 4.848, 9.231], [10.376, 1.847, 0.064], [12.345, 9.461, 6.882], [8.419, 2.416, 8.745], [0.083, 10.282, 10.777], [9.482, 11.168, 11.441], [10.347, 3.764, 1.645], [0.728, 1.973, 11.589]], "S": [[7.075, 10.99, 1.203], [10.328, 3.065, 5.874], [7.823, 6.014, 8.261], [4.909, 11.358, 9.415], [1.652, 0.309, 10.332], [5.366, 10.357, 4.273], [7.722, 5.065, 4.243], [3.373, 1.33, 7.235], [6.911, 2.662, 6.945], [0.433, 6.39, 9.804], [6.781, 3.72, 0.862], [12.659, 10.744, 4.965], [4.347, 8.031, 10.679], [2.884, 12.924, 3.782], [2.337, 9.405, 2.886], [4.469, 0.067, 12.609], [1.107, 1.336, 0.733], [11.88, 7.722, 2.85], [11.469, 11.941, 10.652], [7.148, 1.838, 10.618], [0.049, 4.402, 4.348], [5.495, 7.263, 1.628], [9.062, 0.297, 8.496], [12.092, 4.916, 0.822], [2.267, 6.101, 2.248], [12.049, 0.885, 3.574], [1.768, 7.108, 5.933], [11.535, 2.533, 11.195], [3.365, 4.801, 8.348], [10.701, 8.189, 9.661], [0.18, 3.137, 8.332], [9.354, 5.35, 11.463], [4.289, 4.541, 4.982], [8.24, 1.6, 3.512], [10.457, 10.66, 7.51], [1.251, 10.658, 12.726], [2.114, 3.722, 11.516], [5.05, 7.662, 7.008], [10.529, 9.874, 0.254]], "Sb": [[8.497, 7.637, 6.446], [3.989, 7.138, 4.893], [3.23, 3.874, 2.854], [5.79, 6.027, 10.665], [11.323, 7.093, 6.111], [11.957, 8.063, 11.77], [4.762, 10.599, 0.414], [8.625, 12.301, 4.467], [6.473, 0.519, 1.147], [4.833, 5.185, 0.458], [1.541, 10.241, 8.472], [10.532, 0.052, 6.554], [7.898, 7.564, 1.378], [3.018, 10.75, 4.86], [6.155, 11.986, 5.955], [1.149, 0.404, 7.922]]}}, "run_times": ["a learned potential's quench at 0.5 K/ps in LAMMPS, 4 melts to a run, 4 runs (400 atoms): 4,886 to 8,945 s each on 4 vCPUs (AMD EPYC, Intel Xeon).", "a learned potential's quench of 6 small cells in LAMMPS (81 atoms): 319 s on 4 vCPUs (AMD EPYC).", "r²SCAN-D3 relaxation, 6 runs (79 to 81 atoms): 89 to 298 s each on 16 vCPUs (AMD EPYC, Intel Xeon).", "r²SCAN-D3 single point, 6 runs (79 to 81 atoms): 9 to 14 s each on 16 vCPUs (AMD EPYC).", "HSE06 single point, 6 runs (79 to 81 atoms): 21 to 55 s each on 16 vCPUs (AMD EPYC, Intel Xeon)."]}